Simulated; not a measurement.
{"material": "C2/c SnNb₂O₆(100) on P6₃/mmc InGaO₃(0001)", "family": "junctions of semiconductors and insulators", "design": {"substrate": "InGaO3", "film": "SnNb2O6", "fit": 1}, "method": "One abrupt interface between two stoichiometric slabs in vacuum, at 0 K, with the film strained to the substrate. Indices are on the axes of each space group's standard setting. Each crystal was relaxed beforehand in r²SCAN+rVV10 in VASP. The learned potential PET-MAD ranked its faces and endings, and with D3 chose the arrangement, and but for magnetic metals and some other magnets set the film's thinning and inner displacements and each slab's far face, which DFT holds as they are. r²SCAN+rVV10 in our DFT code (PAW, 480 eV, dipole correction) relaxed up to 6 Å on each side of the interface, and the same atoms of each slab alone, for up to three pairs of endings. The values are those of the pair with the highest work of separation less the cost of its two cuts, which is the potential's less what the bare slabs gain in DFT. Band edges are those of the unstrained bulk crystals in HSE06, plus any spin–orbit shift from r²SCAN in VASP, lined up by the atoms' potentials in each slab's middle, and followed to the interface along any field there.", "check_against_measurements": {"summary": "The valence offsets were compared with published measurements on 103 pairs, whatever face was measured, and the conduction offsets on 40, many of them derived from measured gaps. They were 0.91 and 0.93 eV off (root mean square). Half of the valence offsets were within 0.38 eV, but 19 missed by over 1 eV, and the worst by 3.9 eV. Sorted afterwards, those with a face that is said to be made neutral by a partly filled plane, or with a warning of a field, did no better than predicting no change, and those with a gap of over 6 eV were about 1.2 eV off. The work and the dipole are unchecked. About a fifth of the library was added after this comparison: most of its magnets, ordered alloys and semimetals, every crystal of over 24 atoms, and those with Pr, Nd or a noble gas.", "properties": {"valence offset": {"bar": "missed, with a mean error in a change of 0.92 eV, against a bar of 0.35 and 1.76 for predicting no change", "least_change_taken_as_resolved": "0.95 eV"}, "conduction offset": {"bar": "missed, with a mean error in a change of 0.70 eV, against a bar of 0.35 and 1.42 for predicting no change", "least_change_taken_as_resolved": "0.95 eV"}}}, "known_limit": "Our DFT code often warns that a k-mesh, which is shifted off Γ, lacks the crystal's symmetry. For 107 bulk crystals with that warning, the HSE06 gaps were within 0.1 eV of VASP's. Its effect on the slabs is untested.", "warnings": ["Nothing tests how far the two crystals would react in time, or whether this interface could be grown. Other faces, endings or oxygen contents can give very different values."], "caution": "Some of these results are doubtful; see the notes after them.", "substrate": {"formula": "InGaO3", "space_group": "P6_3/mmc", "lattice_lengths_A": [3.322, 3.322, 12.027], "face": "(0001)", "cells_in_the_ending": 2, "outer_planes_before_relaxing": "GaO, O₂ at 2.0 Å", "on_the_relaxed_bare_face": "each element's outermost atom lies at a depth of 0.0 Å for O, 0.7 Å for Ga and 3.5 Å for In", "hse06_gap_eV": 3.3, "r2scan_rvv10_gap_without_spin_orbit_coupling_eV": 2.19, "spin_orbit_coupling_included": true, "bare_ionisation_energy_eV": 8.01, "bare_electron_affinity_eV": 4.71}, "film": {"formula": "SnNb2O6", "space_group": "C2/c", "lattice_lengths_A": [17.081, 4.876, 5.55], "face": "(100)", "cells_in_the_ending": 1, "outer_planes_before_relaxing": "Sn, O₂ at 1.2 Å, O₂ at 2.4 Å, Nb₂ at 2.9 Å (the cut goes through a plane of Sn₂, and leaves it partly filled, with Sn)", "on_the_relaxed_bare_face": "each element's outermost atom lies at a depth of 0.0 Å for Sn, 0.8 Å for O and 2.4 Å for Nb", "note": "The lattice lengths are the unstrained crystal's, and the bare levels the strained film's.", "hse06_gap_eV": 2.48, "r2scan_rvv10_gap_without_spin_orbit_coupling_eV": 1.91, "spin_orbit_coupling_included": true, "bare_ionisation_energy_eV": 5.62, "bare_electron_affinity_eV": 3.14}, "fit": "2 cells of SnNb₂O₆(100) on 6 of InGaO₃(0001), with [001] along [01-10], in 57.3 Å² and 198 atoms; the film is strained by +3.6% and +2.2% in the plane and −2.1% along its normal", "values": {"valence_offset_eV": 2.06, "conduction_offset_eV": 1.24, "work_of_separation_J_per_m2": 1.09, "shortest_distance_across_A": 1.84, "interface_dipole_eV": -0.33, "alignment": "staggered (type II), with the lower conduction edge in InGaO₃ and the higher valence edge in SnNb₂O₆"}, "standard_errors": {}, "definitions": {"valence_offset_eV": "The film's valence edge less the substrate's.", "conduction_offset_eV": "The film's conduction edge less the substrate's.", "work_of_separation_J_per_m2": "The energy to part the interface into two relaxed slabs, with the film still strained.", "shortest_distance_across_A": "The shortest distance between an atom of the substrate and one of the film.", "interface_dipole_eV": "How far joining raises the film's levels against the substrate's, from where a common vacuum level puts them."}, "search": ["the learned potential PET-MAD, with D3's dispersion, relaxed 32 placings, and has a work of separation of 1.01 J/m² for this one", "InGaO₃(0001) is made neutral by a partly filled outer plane, and ends, before relaxing and in 2 cells of its face, in GaO, O₂ at 2.0 Å", "SnNb₂O₆ ends, before relaxing and in one cell of its face, in Sn, O₂ at 1.2 Å, O₂ at 2.4 Å, Nb₂ at 2.9 Å (the cut goes through a plane of Sn₂, and leaves it partly filled, with Sn)"], "other_endings": [], "bonding": "shortest distance across 1.84 Å (O–Ga, the film's atom first); contacts within 1.17 times their covalent radii and 0.7 Å of both atoms' shortest: O–Ga 5.2 per nm² at 1.84–1.91 Å, Sn–O 8.7 per nm² at 2.04–2.26 Å, Sn–Ga 1.7 per nm² at 2.71 Å", "structure": {"cell_A": [[-4.982, -2.877, 0.0], [4.982, -8.63, 0.0], [0.0, 0.0, 57.6]], "symbols": "Ga O O O In In O O Ga O Ga O O O In In O O Ga O Ga O O O In In O O O Ga Ga O O O In In O O Ga O Ga O O O In In O O Ga O Ga O O O In In O O O Ga Ga O O O In In O O Ga O Ga O O O In In O O Ga O Ga O O O In In O O O Ga Sn O O O O Nb Nb O O O O Nb Nb O O O O Sn Sn O O O O Nb Nb O O O O Nb Nb O O O O Sn Sn O O O O Nb Nb O O O O Nb Nb O O O O Sn Sn O O O O Nb Nb O O O O Nb Nb O O O O Sn Sn O O O O Nb Nb O O O O Nb Nb O O O O Sn Sn O O O O Nb Nb O O O O Nb Nb O O O O Sn", "substrate_atoms": 90, "positions_from_the_learned_potential_A": [[0.37, -7.46, 7.75], [-0.4, -5.99, 7.05], [1.62, -4.82, 9.62], [0.04, -7.65, 9.53], [3.28, -5.78, 10.57], [0.03, -5.73, 10.73], [-0.01, -3.84, 11.73], [-1.65, -6.7, 11.66], [-0.0, -3.84, 13.65], [-1.66, -8.63, 13.65], [-1.66, -6.71, 13.65], [-0.0, -5.75, 13.65], [-0.0, -3.84, 15.61], [-1.66, -6.71, 15.61], [-1.66, -8.63, 16.66], [-0.0, -5.75, 16.66], [1.66, -4.79, 17.71], [-0.0, -7.67, 17.71], [1.66, -4.79, 19.67], [-1.66, -8.63, 19.67], [-0.0, -7.67, 19.67], [-0.0, -5.75, 19.67], [1.7, -4.81, 21.64], [-0.08, -7.65, 21.67], [3.3, -5.74, 22.82], [-0.02, -5.71, 22.68], [-0.1, -3.78, 23.66], [-1.85, -6.73, 24.04], [3.21, -6.21, 25.75], [-2.48, -6.71, 25.84], [-1.29, -4.58, 7.75], [-2.06, -3.11, 7.05], [-0.04, -1.94, 9.62], [-1.62, -4.77, 9.53], [1.62, -2.9, 10.57], [-1.63, -2.86, 10.73], [3.31, -9.59, 11.73], [-3.31, -3.83, 11.66], [-1.66, -0.96, 13.65], [1.66, -2.88, 13.65], [-3.32, -3.84, 13.65], [-1.66, -2.88, 13.65], [-1.66, -0.96, 15.61], [-3.32, -3.84, 15.61], [1.66, -2.88, 16.66], [-1.66, -2.88, 16.66], [-0.0, -1.92, 17.71], [-1.66, -4.79, 17.71], [-0.0, -1.92, 19.67], [1.66, -2.88, 19.67], [-1.66, -4.79, 19.67], [-1.66, -2.88, 19.67], [0.04, -1.86, 21.58], [-1.66, -4.91, 21.58], [1.62, -2.92, 22.67], [-1.63, -2.9, 22.39], [-1.64, -1.12, 23.73], [-3.14, -3.85, 23.53], [1.19, -2.46, 25.71], [-3.0, -3.64, 25.41], [-2.95, -1.71, 7.75], [1.26, -8.86, 7.05], [3.28, -7.69, 9.62], [1.7, -10.52, 9.53], [4.94, -8.65, 10.57], [1.69, -8.61, 10.73], [1.65, -6.72, 11.73], [0.01, -9.58, 11.66], [1.66, -6.71, 13.65], [0.0, 0.0, 13.65], [-0.0, -9.59, 13.65], [1.66, -8.63, 13.65], [1.66, -6.71, 15.61], [-0.0, -9.59, 15.61], [0.0, 0.0, 16.66], [1.66, -8.63, 16.66], [3.32, -7.67, 17.71], [1.66, -10.55, 17.71], [3.32, -7.67, 19.67], [0.0, 0.0, 19.67], [1.66, -10.55, 19.67], [1.66, -8.63, 19.67], [3.36, -7.66, 21.69], [1.63, -10.51, 21.6], [-4.95, -2.88, 22.76], [1.67, -8.61, 22.61], [1.57, -6.71, 23.7], [0.1, -9.5, 23.77], [-4.78, -3.04, 25.25], [-0.21, -9.92, 25.61], [-0.59, -1.13, 50.55], [-1.68, -2.77, 49.79], [1.07, -2.07, 49.69], [0.81, -10.73, 48.65], [0.84, -4.73, 48.71], [-2.43, -2.39, 48.17], [1.33, -2.98, 48.14], [-0.28, -2.32, 47.29], [-2.53, -4.19, 47.33], [2.31, -9.98, 46.33], [2.05, -3.81, 46.26], [-0.53, -1.26, 45.46], [-1.75, -4.88, 45.48], [-3.77, -4.36, 44.99], [-1.08, -3.25, 45.01], [-1.34, -0.8, 43.83], [-1.8, -5.81, 43.83], [1.19, -3.32, 42.64], [-2.76, -2.4, 42.61], [-0.23, -4.92, 41.4], [-4.75, -2.79, 41.41], [-2.78, -4.24, 40.24], [-0.5, -2.47, 40.22], [-1.03, -4.46, 39.77], [0.19, -0.84, 39.76], [1.12, -4.31, 38.96], [1.39, -10.56, 38.95], [-1.3, -3.49, 37.91], [-4.07, -4.43, 37.92], [0.85, -3.34, 37.1], [-2.87, -2.65, 37.12], [-2.39, -6.44, 36.63], [2.8, -9.65, 36.65], [0.04, -2.88, 35.47], [-2.91, -3.58, 35.47], [0.08, -1.09, 34.28], [-1.38, -4.48, 34.25], [-1.34, -2.69, 33.04], [-3.37, -4.87, 33.05], [1.09, -10.64, 31.88], [0.88, -4.55, 31.86], [-2.14, -2.28, 31.39], [1.59, -2.93, 31.4], [-0.0, -2.1, 30.62], [-2.2, -4.03, 30.59], [2.57, -9.9, 29.57], [-2.71, -6.48, 29.55], [-0.24, -1.13, 28.78], [-1.48, -4.78, 28.66], [-3.47, -4.14, 28.26], [-0.73, -3.18, 28.3], [-1.15, -0.87, 27.21], [-1.43, -5.7, 27.02], [-0.85, -2.03, 25.51], [1.9, -5.45, 50.55], [0.82, -7.08, 49.79], [3.57, -6.38, 49.69], [-1.68, -6.41, 48.65], [3.33, -9.05, 48.71], [0.06, -6.71, 48.17], [3.82, -7.3, 48.14], [2.21, -6.64, 47.29], [-0.03, -8.5, 47.33], [-0.18, -5.66, 46.33], [4.55, -8.12, 46.26], [1.96, -5.58, 45.46], [0.74, -9.2, 45.48], [-1.28, -8.67, 44.99], [1.42, -7.57, 45.01], [1.15, -5.12, 43.83], [0.69, -10.13, 43.83], [3.68, -7.64, 42.64], [-0.26, -6.71, 42.61], [2.26, -9.24, 41.4], [-2.26, -7.1, 41.41], [-0.29, -8.56, 40.24], [1.99, -6.78, 40.22], [1.46, -8.77, 39.77], [2.68, -5.15, 39.76], [3.61, -8.63, 38.96], [-1.1, -6.25, 38.95], [1.19, -7.8, 37.91], [-1.58, -8.75, 37.92], [3.34, -7.66, 37.1], [-0.37, -6.96, 37.12], [0.1, -10.75, 36.63], [0.3, -5.33, 36.65], [2.53, -7.2, 35.47], [-0.42, -7.89, 35.47], [2.57, -5.4, 34.28], [1.12, -8.79, 34.25], [1.15, -7.0, 33.04], [-0.88, -9.18, 33.05], [-1.4, -6.32, 31.88], [3.37, -8.86, 31.86], [0.35, -6.54, 31.4], [4.09, -7.26, 31.4], [2.51, -6.38, 30.61], [0.33, -8.32, 30.61], [0.09, -5.59, 29.54], [-0.19, -10.79, 29.54], [2.25, -5.4, 28.8], [1.03, -9.04, 28.77], [-1.0, -8.42, 28.42], [1.73, -7.38, 28.29], [1.51, -4.93, 27.03], [0.94, -9.68, 27.03], [1.29, -6.87, 25.93]], "relaxed_positions_A": [[0.37, -7.46, 7.75], [-0.4, -5.99, 7.05], [1.62, -4.82, 9.62], [0.04, -7.65, 9.53], [3.28, -5.78, 10.57], [0.03, -5.73, 10.73], [-0.01, -3.84, 11.73], [-1.65, -6.7, 11.66], [0.0, -3.84, 13.65], [-1.66, -8.63, 13.65], [-1.66, -6.71, 13.65], [0.0, -5.75, 13.65], [0.0, -3.84, 15.61], [-1.66, -6.71, 15.61], [-1.66, -8.63, 16.66], [0.0, -5.75, 16.66], [1.66, -4.79, 17.71], [0.0, -7.67, 17.71], [1.66, -4.79, 19.67], [-1.66, -8.63, 19.67], [0.0, -7.67, 19.67], [0.0, -5.75, 19.67], [1.69, -4.81, 21.63], [-0.07, -7.65, 21.66], [3.3, -5.73, 22.81], [-0.03, -5.72, 22.7], [-0.09, -3.78, 23.65], [-1.84, -6.71, 24.02], [3.24, -6.15, 25.71], [-2.46, -6.74, 25.84], [-1.29, -4.58, 7.75], [-2.06, -3.11, 7.05], [-0.04, -1.94, 9.62], [-1.62, -4.77, 9.53], [1.62, -2.9, 10.57], [-1.63, -2.86, 10.73], [3.31, -9.59, 11.73], [-3.31, -3.83, 11.66], [-1.66, -0.96, 13.65], [1.66, -2.88, 13.65], [-3.32, -3.84, 13.65], [-1.66, -2.88, 13.65], [-1.66, -0.96, 15.61], [-3.32, -3.84, 15.61], [1.66, -2.88, 16.66], [-1.66, -2.88, 16.66], [0.0, -1.92, 17.71], [-1.66, -4.79, 17.71], [0.0, -1.92, 19.67], [1.66, -2.88, 19.67], [-1.66, -4.79, 19.67], [-1.66, -2.88, 19.67], [0.04, -1.86, 21.58], [-1.66, -4.91, 21.57], [1.63, -2.92, 22.67], [-1.63, -2.9, 22.4], [-1.65, -1.12, 23.74], [-3.13, -3.85, 23.53], [1.19, -2.47, 25.7], [-3.02, -3.66, 25.41], [-2.95, -1.71, 7.75], [1.26, -8.86, 7.05], [3.28, -7.69, 9.62], [1.7, -10.52, 9.53], [4.94, -8.65, 10.57], [1.69, -8.61, 10.73], [1.65, -6.72, 11.73], [0.01, -9.58, 11.66], [1.66, -6.71, 13.65], [0.0, 0.0, 13.65], [0.0, -9.59, 13.65], [1.66, -8.63, 13.65], [1.66, -6.71, 15.61], [0.0, -9.59, 15.61], [0.0, 0.0, 16.66], [1.66, -8.63, 16.66], [3.32, -7.67, 17.71], [1.66, -10.55, 17.71], [3.32, -7.67, 19.67], [0.0, 0.0, 19.67], [1.66, -10.55, 19.67], [1.66, -8.63, 19.67], [3.36, -7.67, 21.68], [1.63, -10.51, 21.59], [-4.95, -2.88, 22.77], [1.68, -8.6, 22.62], [1.58, -6.7, 23.7], [0.1, -9.5, 23.75], [-4.77, -3.02, 25.24], [-0.18, -9.89, 25.6], [-0.6, -1.12, 50.55], [-1.68, -2.76, 49.79], [1.07, -2.06, 49.69], [0.81, -10.71, 48.65], [0.84, -4.72, 48.71], [-2.44, -2.38, 48.17], [1.33, -2.97, 48.13], [-0.28, -2.31, 47.28], [-2.53, -4.17, 47.33], [2.3, -9.97, 46.33], [2.05, -3.8, 46.26], [-0.53, -1.25, 45.46], [-1.76, -4.87, 45.48], [-3.77, -4.34, 44.99], [-1.08, -3.24, 45.0], [-1.34, -0.79, 43.83], [-1.8, -5.8, 43.83], [1.19, -3.31, 42.63], [-2.76, -2.38, 42.61], [-0.24, -4.91, 41.4], [-4.76, -2.78, 41.4], [-2.79, -4.23, 40.23], [-0.5, -2.46, 40.22], [-1.04, -4.45, 39.77], [0.19, -0.83, 39.76], [1.11, -4.3, 38.96], [1.39, -10.55, 38.95], [-1.3, -3.48, 37.91], [-4.07, -4.42, 37.92], [0.85, -3.33, 37.1], [-2.87, -2.64, 37.12], [-2.39, -6.42, 36.63], [2.79, -9.64, 36.64], [0.04, -2.87, 35.47], [-2.91, -3.57, 35.47], [0.08, -1.07, 34.27], [-1.38, -4.46, 34.25], [-1.35, -2.68, 33.04], [-3.38, -4.86, 33.04], [1.09, -10.63, 31.87], [0.88, -4.54, 31.86], [-2.14, -2.26, 31.39], [1.6, -2.92, 31.41], [-0.0, -2.09, 30.61], [-2.21, -4.01, 30.58], [2.57, -9.88, 29.57], [-2.71, -6.47, 29.54], [-0.24, -1.11, 28.78], [-1.49, -4.77, 28.66], [-3.48, -4.13, 28.25], [-0.75, -3.17, 28.28], [-1.14, -0.83, 27.21], [-1.45, -5.7, 27.03], [-0.86, -2.03, 25.54], [1.9, -5.43, 50.55], [0.81, -7.07, 49.79], [3.56, -6.37, 49.69], [-1.68, -6.4, 48.65], [3.33, -9.04, 48.71], [0.06, -6.7, 48.17], [3.82, -7.29, 48.13], [2.21, -6.63, 47.28], [-0.04, -8.49, 47.33], [-0.19, -5.65, 46.33], [4.54, -8.11, 46.26], [1.96, -5.57, 45.46], [0.73, -9.19, 45.48], [-1.28, -8.66, 44.99], [1.41, -7.56, 45.0], [1.15, -5.1, 43.83], [0.69, -10.12, 43.83], [3.68, -7.62, 42.63], [-0.27, -6.7, 42.61], [2.26, -9.23, 41.4], [-2.27, -7.09, 41.4], [-0.29, -8.55, 40.23], [1.99, -6.77, 40.22], [1.46, -8.76, 39.77], [2.68, -5.14, 39.76], [3.6, -8.62, 38.96], [-1.1, -6.24, 38.95], [1.19, -7.79, 37.91], [-1.58, -8.74, 37.92], [3.34, -7.64, 37.1], [-0.38, -6.95, 37.12], [0.1, -10.74, 36.63], [0.3, -5.32, 36.64], [2.53, -7.18, 35.47], [-0.42, -7.88, 35.47], [2.57, -5.39, 34.27], [1.11, -8.78, 34.25], [1.14, -6.99, 33.04], [-0.88, -9.17, 33.04], [-1.41, -6.31, 31.87], [3.37, -8.85, 31.86], [0.35, -6.53, 31.4], [4.09, -7.25, 31.41], [2.49, -6.38, 30.61], [0.31, -8.31, 30.61], [0.08, -5.58, 29.54], [-0.19, -10.79, 29.54], [2.23, -5.4, 28.81], [1.01, -9.04, 28.78], [-1.02, -8.43, 28.41], [1.7, -7.38, 28.28], [1.5, -4.95, 27.02], [0.93, -9.71, 27.06], [1.35, -6.89, 25.94]], "largest_force_eV_per_A": 0.023}, "notes_on_the_results": {"warnings": ["InGaO₃'s bare levels, and so the dipole, are those of its partly filled plane, and may be far from a real surface's. So may the line-up, where the crystals hardly bond.", "The slab of SnNb₂O₆ carries a field, by which its levels are put 0.21 eV higher at the interface than in its middle. The values are less sure for that.", "SnNb₂O₆'s bare levels, and so the dipole, are those of its partly filled plane, and may be far from a real surface's. So may the line-up, where the crystals hardly bond.", "The joined cell has rearranged, moving an atom of Sn in SnNb₂O₆ by 1.7 Å, and another search could end elsewhere.", "The crystals have begun to react or mix, and the values include that. These atoms have lost at least half of their shortest bonds to their own crystal, and are bonded to the other: 2 O of SnNb₂O₆ (from Sn to Ga) and 1 Sn of SnNb₂O₆ (from O to O)."]}, "run_times": ["structure search with the learned potential PET-MAD and D3 (198 atoms): 894 s on 16 vCPUs (AMD EPYC).", "r²SCAN+rVV10 potentials and edges of a bulk crystal in our DFT code, 2 runs (10 to 18 atoms): 6 to 25 s each on 16 vCPUs (AMD EPYC, Intel Xeon).", "HSE06 band edges of a bulk crystal in our DFT code (10 atoms): 8 s on 16 vCPUs (AMD EPYC).", "HSE06 band edges of a bulk crystal in our DFT code (18 atoms): 12 s on 60 vCPUs (AMD EPYC).", "r²SCAN+rVV10 relaxation of a slab in our DFT code, 3 runs (90 to 198 atoms): 164 to 657 s each on 16 vCPUs (AMD EPYC, Intel Xeon).", "r²SCAN+rVV10 single point of a slab in our DFT code, 3 runs (90 to 198 atoms): 36 to 169 s each on 16 vCPUs (AMD EPYC)."]}